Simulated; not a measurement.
{"formula": "LiMnP2S6", "space_group": "C2/c", "property": "band gap", "method": {"name": "HSE06, without phonons or spin–orbit coupling", "program": "dft", "known_error": "In our tests on 44 magnetic insulators of 3d metals, HSE06 missed the measured gap, mostly an edge of absorption, by 0.7 eV on average, and was usually too wide."}, "notes": ["Whether the gap is direct is judged in the zone of the magnetic cell, which is twice as large as the crystal's primitive cell and folds its bands.", "HSE06 can hold up moments and open a false gap in a compound that is really a metal, as many with one d electron or a mixed valence are.", "The remaining notes are on the crystal's structure and ground state.", "r²SCAN+rVV10 can choose the wrong magnetic order, or give one to a crystal that really has none."], "structure": {"cell": {"a": 6.899, "b": 10.297, "c": 11.782, "beta": 92.69}, "sites": [["Li", "4e", 0, 0.1524, 0.25], ["Mn", "4e", 0, 0.5175, 0.25], ["P", "8f", 0.1459, 0.1579, 0.7159], ["S", "8f", 0.1526, 0.3305, 0.63], ["S", "8f", 0.1641, 0.3504, 0.145], ["S", "8f", 0.1815, 0.004, 0.6167]], "relaxed_in": "r²SCAN+rVV10", "starting_structure": "a guess, made by putting other elements into another crystal's structure, and relaxing or resizing it with learned potentials"}, "values": {"band_gap_eV": 1.16, "gap_type": "direct", "least_direct_gap_eV": 1.16}, "ground_state": {"method": "r²SCAN+rVV10", "program": "dft", "energy_above_hull_meV_per_atom": 23, "band_gap_eV": 0.42, "magnetic_order": "antiferromagnetic"}, "run_times": {"this_property": ["HSE06 single point with band energies (40 atoms, 8 k-points, bands at 7 k-points, spin-polarised): 70 s on 32 vCPUs (Intel Xeon)."]}}